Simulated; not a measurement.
{"material": "P6₃mc AlN(11-20) on R-3 CaSnO₃(0001)", "family": "junctions of semiconductors and insulators", "design": {"substrate": "CaSnO3 R-3", "film": "AlN", "fit": 1}, "method": "One abrupt interface between two stoichiometric slabs in vacuum, at 0 K, with the film strained to the substrate. Indices are on the axes of each space group's standard setting. Each crystal was relaxed beforehand in r²SCAN+rVV10 in VASP. The learned potential PET-MAD ranked its faces and endings, and with D3 chose the arrangement, and but for magnetic metals and some other magnets set the film's thinning and inner displacements and each slab's far face, which DFT holds as they are. r²SCAN+rVV10 in our DFT code (PAW, 480 eV, dipole correction) relaxed up to 6 Å on each side of the interface, and the same atoms of each slab alone, for up to three pairs of endings. The values are those of the pair with the highest work of separation less the cost of its two cuts, which is the potential's less what the bare slabs gain in DFT. Band edges are those of the unstrained bulk crystals in HSE06, plus any spin–orbit shift from r²SCAN in VASP, lined up by the atoms' potentials in each slab's middle, and followed to the interface along any field there.", "check_against_measurements": {"summary": "The valence offsets were compared with published measurements on 103 pairs, whatever face was measured, and the conduction offsets on 40, many of them derived from measured gaps. They were 0.91 and 0.93 eV off (root mean square). Half of the valence offsets were within 0.38 eV, but 19 missed by over 1 eV, and the worst by 3.9 eV. Sorted afterwards, those with a face that is said to be made neutral by a partly filled plane, or with a warning of a field, did no better than predicting no change, and those with a gap of over 6 eV were about 1.2 eV off. The work and the dipole are unchecked. About a fifth of the library was added after this comparison: most of its magnets, ordered alloys and semimetals, every crystal of over 24 atoms, and those with Pr, Nd or a noble gas.", "properties": {"valence offset": {"bar": "missed, with a mean error in a change of 0.92 eV, against a bar of 0.35 and 1.76 for predicting no change", "least_change_taken_as_resolved": "0.95 eV"}, "conduction offset": {"bar": "missed, with a mean error in a change of 0.70 eV, against a bar of 0.35 and 1.42 for predicting no change", "least_change_taken_as_resolved": "0.95 eV"}}}, "known_limit": "Our DFT code often warns that a k-mesh, which is shifted off Γ, lacks the crystal's symmetry. For 107 bulk crystals with that warning, the HSE06 gaps were within 0.1 eV of VASP's. Its effect on the slabs is untested.", "warnings": ["Nothing tests how far the two crystals would react in time, or whether this interface could be grown. Other faces, endings or oxygen contents can give very different values."], "substrate": {"formula": "CaSnO3", "space_group": "R-3", "lattice_lengths_A": [5.504, 5.504, 15.254], "face": "(0001)", "cells_in_the_ending": 1, "outer_planes_before_relaxing": "Ca, O₃ at 0.9 Å, Sn at 1.9 Å, Sn at 2.3 Å", "on_the_relaxed_bare_face": "each element's outermost atom lies at a depth of 0.0 Å for Ca, 0.6 Å for O and 1.6 Å for Sn", "hse06_gap_eV": 4.8, "r2scan_rvv10_gap_without_spin_orbit_coupling_eV": 3.74, "spin_orbit_coupling_included": true, "bare_ionisation_energy_eV": 5.34, "bare_electron_affinity_eV": 0.54}, "film": {"formula": "AlN", "space_group": "P6_3mc", "lattice_lengths_A": [3.102, 3.102, 4.972], "face": "(11-20)", "cells_in_the_ending": 1, "outer_planes_before_relaxing": "Al₂N₂, Al₂N₂ at 1.6 Å", "on_the_relaxed_bare_face": "each element's outermost atom lies at a depth of 0.0 Å for N and 0.2 Å for Al", "note": "The lattice lengths are the unstrained crystal's, and the bare levels the strained film's.", "hse06_gap_eV": 5.64, "r2scan_rvv10_gap_without_spin_orbit_coupling_eV": 4.88, "spin_orbit_coupling_included": false, "bare_ionisation_energy_eV": 6.8, "bare_electron_affinity_eV": 1.15}, "fit": "2 cells of AlN(11-20) on 2 of CaSnO₃(0001), with [1-100] along [1-210], in 52.5 Å² and 176 atoms; the film is strained by +2.5% and −4.1% in the plane and +0.7% along its normal", "values": {"valence_offset_eV": 1.69, "conduction_offset_eV": 2.53, "work_of_separation_J_per_m2": 1.35, "shortest_distance_across_A": 1.9, "interface_dipole_eV": 3.15, "alignment": "staggered (type II), with the lower conduction edge in CaSnO₃ and the higher valence edge in AlN"}, "standard_errors": {}, "definitions": {"valence_offset_eV": "The film's valence edge less the substrate's.", "conduction_offset_eV": "The film's conduction edge less the substrate's.", "work_of_separation_J_per_m2": "The energy to part the interface into two relaxed slabs, with the film still strained.", "shortest_distance_across_A": "The shortest distance between an atom of the substrate and one of the film.", "interface_dipole_eV": "How far joining raises the film's levels against the substrate's, from where a common vacuum level puts them."}, "search": ["the learned potential PET-MAD, with D3's dispersion, relaxed 32 placings, and has a work of separation of 1.45 J/m² for this one", "CaSnO₃ ends, before relaxing and in one cell of its face, in Ca, O₃ at 0.9 Å, Sn at 1.9 Å, Sn at 2.3 Å", "AlN ends, before relaxing and in one cell of its face, in Al₂N₂, Al₂N₂ at 1.6 Å"], "other_endings": [], "bonding": "shortest distance across 1.90 Å (Al–O, the film's atom first); contacts within 1.17 times their covalent radii and 0.7 Å of both atoms' shortest: Al–O 5.7 per nm² at 1.90–1.93 Å, N–Ca 5.7 per nm² at 2.32–2.84 Å, Al–Ca 1.9 per nm² at 2.76 Å", "structure": {"cell_A": [[5.504, 0.0, 0.0], [0.0, 9.532, 0.0], [0.0, 0.0, 51.2]], "symbols": "Ca O O O Sn Sn O O O Ca Ca O O O Sn Sn O O O Ca Ca O O O Sn Sn O O O Ca Ca O O O Sn Sn O O O Ca Ca O O O Sn Sn O O O Ca Ca O O O Sn Sn O O O Ca Ca O O O Sn Sn O O O Ca Ca O O O Sn Sn O O O Ca Al Al N N Al Al N N Al Al N N Al Al N N Al Al N N Al Al N N Al Al N N Al Al N N Al Al N N Al Al N N Al Al N N Al Al N N Al Al N N Al Al N N Al Al N N Al Al N N Al Al N N Al Al N N Al Al N N Al Al N N Al Al N N Al Al N N Al Al N N Al Al N N", "substrate_atoms": 80, "positions_from_the_learned_potential_A": [[0.0, 9.53, 6.86], [1.07, 1.77, 7.53], [3.43, 0.04, 7.53], [3.75, 2.96, 7.53], [0.0, 3.18, 8.55], [2.75, 1.59, 8.77], [1.66, 3.0, 9.84], [4.83, 4.7, 9.84], [4.53, 1.83, 9.84], [0.0, 9.53, 10.79], [5.5, 3.18, 11.67], [3.88, 0.17, 12.6], [3.42, 3.27, 12.6], [0.96, 1.32, 12.6], [2.75, 1.59, 13.58], [0.0, 0.0, 13.96], [4.38, 1.42, 14.93], [2.09, 3.08, 14.93], [1.79, 0.26, 14.93], [5.5, 3.18, 15.87], [2.75, 1.59, 16.75], [3.88, 3.35, 17.69], [0.67, 1.68, 17.69], [0.96, 4.5, 17.69], [2.75, 4.77, 18.66], [0.0, 3.18, 19.04], [4.38, 4.6, 20.02], [4.84, 1.5, 20.02], [1.79, 3.44, 20.02], [2.76, 1.53, 20.72], [0.21, 0.13, 22.24], [1.37, 2.21, 22.64], [3.45, 0.13, 22.39], [3.8, 3.4, 23.22], [0.16, 3.18, 24.06], [2.93, 1.6, 23.85], [1.85, 2.6, 25.38], [5.03, 4.78, 25.49], [4.85, 1.4, 24.43], [2.74, 4.82, 24.95], [2.75, 4.77, 6.86], [3.82, 6.53, 7.53], [0.68, 4.81, 7.53], [1.0, 7.72, 7.53], [2.75, 7.94, 8.55], [0.0, 6.35, 8.77], [4.41, 7.77, 9.84], [2.08, 9.46, 9.84], [1.77, 6.6, 9.84], [2.75, 4.76, 10.79], [2.75, 7.94, 11.67], [1.12, 4.94, 12.6], [0.67, 8.04, 12.6], [3.71, 6.09, 12.6], [5.5, 6.36, 13.58], [2.75, 4.77, 13.96], [1.63, 6.18, 14.93], [4.84, 7.85, 14.93], [4.54, 5.03, 14.93], [2.75, 7.94, 15.87], [5.5, 6.36, 16.75], [1.12, 8.11, 17.69], [3.42, 6.45, 17.69], [3.71, 9.27, 17.69], [5.5, 9.53, 18.66], [2.75, 7.94, 19.04], [1.63, 9.36, 20.02], [2.09, 6.26, 20.02], [4.54, 8.21, 20.02], [5.48, 6.43, 20.94], [2.68, 4.7, 21.76], [3.89, 6.29, 23.01], [1.0, 4.89, 23.35], [1.1, 7.47, 22.69], [2.88, 8.01, 23.57], [0.09, 6.52, 24.31], [4.61, 8.23, 24.62], [1.84, 0.01, 24.33], [1.86, 6.94, 25.36], [0.42, 0.1, 25.9], [1.39, 0.3, 44.16], [5.38, 2.68, 44.16], [1.55, 2.07, 44.34], [5.22, 4.45, 44.34], [4.29, 0.21, 42.83], [2.48, 2.59, 42.83], [4.3, 2.08, 42.79], [2.48, 4.47, 42.79], [1.54, 0.21, 41.21], [5.23, 2.6, 41.21], [1.55, 2.1, 41.23], [5.22, 4.48, 41.23], [4.3, 0.21, 39.67], [2.48, 2.6, 39.67], [4.29, 2.09, 39.67], [2.48, 4.48, 39.67], [1.55, 0.21, 38.11], [5.23, 2.6, 38.11], [1.54, 2.09, 38.11], [5.23, 4.48, 38.11], [4.3, 0.21, 36.55], [2.47, 2.6, 36.55], [4.3, 2.09, 36.55], [2.48, 4.48, 36.55], [1.55, 0.21, 34.99], [5.23, 2.6, 34.99], [1.54, 2.09, 34.99], [5.23, 4.48, 34.99], [4.3, 0.21, 33.43], [2.47, 2.6, 33.43], [4.3, 2.09, 33.43], [2.48, 4.48, 33.43], [1.54, 0.22, 31.89], [5.23, 2.62, 31.87], [1.54, 2.1, 31.86], [5.24, 4.49, 31.87], [4.27, 0.23, 30.41], [2.46, 2.61, 30.28], [4.29, 2.1, 30.32], [2.5, 4.48, 30.31], [1.44, 0.21, 28.82], [5.21, 2.6, 28.69], [1.53, 2.09, 28.69], [5.3, 4.47, 28.73], [3.84, 0.28, 27.69], [2.53, 2.7, 27.16], [4.23, 1.97, 27.25], [2.64, 4.52, 27.25], [1.39, 5.07, 44.16], [5.38, 7.45, 44.16], [1.55, 6.83, 44.34], [5.22, 9.21, 44.34], [4.29, 4.97, 42.83], [2.48, 7.36, 42.83], [4.3, 6.85, 42.79], [2.48, 9.23, 42.79], [1.54, 4.98, 41.21], [5.23, 7.36, 41.21], [1.55, 6.86, 41.23], [5.22, 9.25, 41.23], [4.3, 4.98, 39.67], [2.48, 7.36, 39.67], [4.29, 6.86, 39.67], [2.48, 9.24, 39.67], [1.55, 4.98, 38.11], [5.23, 7.36, 38.11], [1.54, 6.86, 38.11], [5.23, 9.24, 38.11], [4.3, 4.98, 36.55], [2.47, 7.36, 36.55], [4.3, 6.86, 36.55], [2.48, 9.24, 36.55], [1.55, 4.98, 34.99], [5.23, 7.36, 34.99], [1.54, 6.86, 34.99], [5.23, 9.24, 34.99], [4.3, 4.98, 33.43], [2.47, 7.36, 33.43], [4.3, 6.86, 33.43], [2.48, 9.24, 33.43], [1.56, 4.98, 31.86], [5.23, 7.34, 31.87], [1.55, 6.86, 31.87], [5.23, 9.23, 31.9], [4.32, 4.97, 30.29], [2.47, 7.34, 30.28], [4.29, 6.85, 30.32], [2.45, 9.24, 30.34], [1.62, 4.99, 28.71], [5.21, 7.35, 28.74], [1.53, 6.85, 28.73], [5.15, 9.23, 28.84], [4.39, 5.11, 27.24], [2.49, 7.33, 27.13], [4.29, 6.93, 27.22], [2.25, 9.16, 27.29]], "relaxed_positions_A": [[0.0, 9.53, 6.86], [1.07, 1.77, 7.53], [3.43, 0.04, 7.53], [3.75, 2.96, 7.53], [0.0, 3.18, 8.55], [2.75, 1.59, 8.77], [1.66, 3.0, 9.84], [4.83, 4.7, 9.84], [4.53, 1.83, 9.84], [0.0, 9.53, 10.79], [5.5, 3.18, 11.67], [3.88, 0.17, 12.6], [3.42, 3.27, 12.6], [0.96, 1.32, 12.6], [2.75, 1.59, 13.58], [0.0, 0.0, 13.96], [4.38, 1.42, 14.93], [2.09, 3.08, 14.93], [1.79, 0.26, 14.93], [5.5, 3.18, 15.87], [2.75, 1.59, 16.75], [3.88, 3.35, 17.69], [0.67, 1.68, 17.69], [0.96, 4.5, 17.69], [2.75, 4.77, 18.66], [0.0, 3.18, 19.04], [4.38, 4.6, 20.02], [4.84, 1.5, 20.02], [1.79, 3.44, 20.02], [2.76, 1.53, 20.74], [0.21, 0.12, 22.32], [1.37, 2.2, 22.64], [3.45, 0.12, 22.4], [3.8, 3.39, 23.22], [0.16, 3.19, 24.07], [2.94, 1.59, 23.87], [1.85, 2.6, 25.38], [5.04, 4.77, 25.49], [4.86, 1.39, 24.42], [2.75, 4.82, 24.94], [2.75, 4.77, 6.86], [3.82, 6.53, 7.53], [0.68, 4.81, 7.53], [1.0, 7.72, 7.53], [2.75, 7.94, 8.55], [0.0, 6.35, 8.77], [4.41, 7.77, 9.84], [2.08, 9.46, 9.84], [1.77, 6.6, 9.84], [2.75, 4.76, 10.79], [2.75, 7.94, 11.67], [1.12, 4.94, 12.6], [0.67, 8.04, 12.6], [3.71, 6.09, 12.6], [5.5, 6.36, 13.58], [2.75, 4.77, 13.96], [1.63, 6.18, 14.93], [4.84, 7.85, 14.93], [4.54, 5.03, 14.93], [2.75, 7.94, 15.87], [5.5, 6.36, 16.75], [1.12, 8.11, 17.69], [3.42, 6.45, 17.69], [3.71, 9.27, 17.69], [5.5, 9.53, 18.66], [2.75, 7.94, 19.04], [1.63, 9.36, 20.02], [2.09, 6.26, 20.02], [4.54, 8.21, 20.02], [5.48, 6.44, 20.97], [2.68, 4.7, 21.77], [3.89, 6.28, 23.02], [1.01, 4.89, 23.35], [1.11, 7.46, 22.7], [2.88, 8.0, 23.58], [0.09, 6.51, 24.34], [4.64, 8.24, 24.59], [1.84, -0.0, 24.34], [1.88, 6.93, 25.35], [0.42, 0.11, 25.91], [1.4, 0.31, 44.17], [5.39, 2.69, 44.17], [1.56, 2.07, 44.35], [5.22, 4.45, 44.35], [4.3, 0.21, 42.84], [2.49, 2.6, 42.84], [4.3, 2.09, 42.8], [2.48, 4.47, 42.8], [1.55, 0.22, 41.22], [5.24, 2.6, 41.22], [1.56, 2.1, 41.24], [5.23, 4.49, 41.24], [4.31, 0.22, 39.68], [2.48, 2.6, 39.68], [4.3, 2.1, 39.68], [2.49, 4.48, 39.68], [1.56, 0.22, 38.12], [5.23, 2.6, 38.12], [1.55, 2.1, 38.12], [5.24, 4.48, 38.12], [4.31, 0.22, 36.56], [2.48, 2.6, 36.56], [4.3, 2.1, 36.56], [2.49, 4.48, 36.56], [1.56, 0.22, 35.0], [5.23, 2.6, 35.0], [1.55, 2.1, 35.0], [5.24, 4.48, 35.0], [4.31, 0.22, 33.44], [2.48, 2.6, 33.44], [4.3, 2.1, 33.44], [2.49, 4.48, 33.44], [1.55, 0.22, 31.9], [5.23, 2.62, 31.88], [1.55, 2.1, 31.87], [5.25, 4.49, 31.88], [4.28, 0.23, 30.42], [2.47, 2.62, 30.29], [4.3, 2.11, 30.32], [2.5, 4.48, 30.32], [1.44, 0.21, 28.83], [5.22, 2.61, 28.7], [1.54, 2.1, 28.69], [5.31, 4.48, 28.74], [3.84, 0.32, 27.71], [2.53, 2.72, 27.16], [4.24, 1.98, 27.23], [2.64, 4.54, 27.24], [1.4, 5.07, 44.17], [5.39, 7.45, 44.17], [1.56, 6.84, 44.35], [5.22, 9.22, 44.35], [4.3, 4.98, 42.84], [2.49, 7.36, 42.84], [4.3, 6.86, 42.8], [2.48, 9.24, 42.8], [1.55, 4.99, 41.22], [5.24, 7.37, 41.22], [1.56, 6.87, 41.24], [5.23, 9.25, 41.24], [4.31, 4.99, 39.68], [2.48, 7.37, 39.68], [4.3, 6.86, 39.68], [2.49, 9.25, 39.68], [1.56, 4.99, 38.12], [5.23, 7.37, 38.12], [1.55, 6.87, 38.12], [5.24, 9.25, 38.12], [4.31, 4.99, 36.56], [2.48, 7.37, 36.56], [4.3, 6.87, 36.56], [2.49, 9.25, 36.56], [1.56, 4.99, 35.0], [5.23, 7.37, 35.0], [1.55, 6.87, 35.0], [5.24, 9.25, 35.0], [4.31, 4.99, 33.44], [2.48, 7.37, 33.44], [4.3, 6.87, 33.44], [2.49, 9.25, 33.44], [1.57, 4.99, 31.87], [5.24, 7.35, 31.87], [1.56, 6.87, 31.87], [5.24, 9.23, 31.91], [4.33, 4.98, 30.3], [2.48, 7.35, 30.29], [4.31, 6.86, 30.32], [2.46, 9.25, 30.34], [1.62, 5.0, 28.72], [5.22, 7.35, 28.72], [1.54, 6.86, 28.72], [5.15, 9.24, 28.83], [4.4, 5.1, 27.24], [2.51, 7.34, 27.13], [4.32, 6.93, 27.19], [2.27, 9.17, 27.28]], "largest_force_eV_per_A": 0.01}, "run_times": ["structure search with the learned potential PET-MAD and D3 (176 atoms): 365 s on 16 vCPUs (Intel Xeon).", "r²SCAN+rVV10 potentials and edges of a bulk crystal in our DFT code, 2 runs (4 to 10 atoms): 4 to 6 s each on 16 vCPUs (AMD EPYC).", "HSE06 band edges of a bulk crystal in our DFT code, 2 runs (4 to 10 atoms): 8 to 25 s each on 16 vCPUs (Intel Xeon).", "r²SCAN+rVV10 relaxation of a slab in our DFT code, 3 runs (80 to 176 atoms): 63 to 276 s each on 16 vCPUs (AMD EPYC, Intel Xeon).", "r²SCAN+rVV10 single point of a slab in our DFT code, 3 runs (80 to 176 atoms): 22 to 114 s each on 16 vCPUs (AMD EPYC)."]}